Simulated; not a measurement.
{"title": "H dissolved in CoTi, between its sites and at its vacancies", "series": ["H in intermetallic compounds, at vacancies", "H in intermetallic compounds, between the sites", "Light impurities in CoTi, at Co vacancies", "Light impurities in CoTi, at Ti vacancies", "Light impurities in CoTi, between the sites"], "method": "Plane-wave PAW DFT in VASP 6.6.1, in a neutral periodic cell of the ideal crystal, of fixed size, with no spin–orbit coupling. The supercells have no spin, though PBEsol tested the guest's main structures for a moment. The learned potentials PET-OMat-S 1.0 and PET-MAD-S 1.6 proposed structures and shaped the optimiser's steps, and give none of the values. r²SCAN relaxed them with quicker settings: a coarse 2×2×2 k-mesh, a smearing of 0.2 eV, a cutoff of 400 eV, and softer PAW datasets, some with fewer semicore shells. Those also gave the guest's force constants, by central differences with the host held still. Its final energies are single points at 500 eV, with the recommended or harder datasets, on a 5×5×5 mesh in the coarse mesh's density (Harris's energy), extrapolated from a smearing of 0.1 eV to none. For those each structure was given any symmetry that it had within 0.1 Å, and stretched to those datasets' lattice, which was relaxed at 800 eV. r²SCAN+rVV10, PBEsol and RPBE gave single points at those structures on the coarse mesh, stretched to each one's own lattice (for r²SCAN+rVV10 only to first order, by the pressure), and take r²SCAN's correction for the mesh and its force constants. Each relaxed its own gases and elements.", "search": "Each potential relaxed the guest from starts all over the crystal and within 2.8 Å of each vacancy, and shook the lowest forms. Forms with a neighbour of another element in the vacancy, and the guest at that neighbour's site, were also sought. r²SCAN screened the unlike low ones by single points, and relaxed the likeliest. A lower form can be missed, and the guest meets no other defect or guest. Twenty random cases were searched again, harder and from another seed but with the same potentials. They gave no lower interstitial, and one trap that was 0.04 eV lower. ", "definitions": "A solution energy is that of putting one guest atom in the crystal, in the lowest form found, and is positive where that costs energy. It's static unless it has the zero-point energies, of the guest and the gas alone. At a vacancy the guest may take the empty site or lie beside it, and the removed atom joins its own pure element (hexagonal close-packed Co; hexagonal close-packed Ti), so those energies are lower in a crystal that is poor in that element, and the sites are not for one equilibrium. A binding energy is that gained when an interstitial guest meets a vacancy that is already there. A solubility is the guests per host atom in equilibrium with 1 bar of each named gas, for an ideal gas and guests that don't meet. Above about −2 it only says how far the guest's activity must fall for the solution to be dilute, and any compound that the guest forms with the host would cap it. Values at a temperature count the guest's own harmonic vibrations and its equivalent places, but not the host's vibrations, expansion, melting or changes of phase, which can be worth a decade or two. A relaxation volume is the defect's swelling of the crystal at a fixed shape: the rise in the cell's pressure times its volume, over the bulk modulus for an even scaling of the perfect crystal. A free crystal's can differ much where the crystal is anisotropic or its atoms shift under pressure, and a small one even in sign. The strain energy is roughly what the even swelling would release, and hasn't been taken off.", "known_errors": "We found no sound measurement for this sort of guest and host, so these values are unchecked. In tests, a still finer mesh moved solution and binding energies by up to 0.07 eV (6%) in eight cases, harder datasets at 600 eV by up to 0.04 eV (1%) in six, and a self-consistent density moved five solution energies by up to 0.03 eV (1%). Seventeen metals' vacancies were within 3% of a second program's. The fine mesh's own correction can be 0.6 eV (20 to 60%), so the other methods, which borrow it, aren't wholly independent. The cell's size wasn't tested. Relaxation volumes come from the coarse mesh, and were up to 12% off for five interstitials, and probably about 20% for copper's vacancy, though one doubtful test gave 50%.", "doubts": ["Some of these results are doubtful; see the notes after them."], "host": {"name": "CoTi", "structure": "CsCl type", "space_group": "Pm-3m (221)", "r²SCAN lattice constants, Å": [2.954, 2.954, 2.954], "r²SCAN bulk modulus, under a uniform stretch with no relaxation, GPa": 197, "supercell": "108 sites, about 13 Å or more from their images", "formation energy, eV per atom": {"r²SCAN": -0.28, "PBEsol": -0.41, "RPBE": -0.35}, "r²SCAN mean Bader charges, e": {"Co": -1.3, "Ti": 1.3}}, "forms": {"as an interstitial": {"solution energy, eV": {"from H₂ gas": {"static": {"r²SCAN": -0.5, "PBEsol": -0.35, "RPBE": -0.07}, "with zero-point energies": {"r²SCAN": -0.44, "PBEsol": -0.29, "RPBE": -0.01}}}, "log₁₀ of the solubility in this form": {"under H₂": {"100 °C": {"r²SCAN": 4.5, "PBEsol": 1.3, "RPBE": -2.4}, "400 °C": {"r²SCAN": 1.6, "PBEsol": -0.8, "RPBE": -2.8}, "800 °C": {"r²SCAN": 0.3, "PBEsol": -1.6, "RPBE": -2.9}}}, "r²SCAN's lowest form": {"form": "The guest lies 1.48 Å from the nearest site, which is one of Co.", "guest's nearest atoms' distances, Å": {"Co": [1.75, 1.75], "Ti": [2.06, 2.06, 2.08, 2.08]}, "guest's Bader charge, e": -0.51, "guest's Bader volume, Å³": 4.2, "relaxation volume, Å³": 8.2, "strain energy of the fixed cell, eV": 0.03, "atoms around the guest (x y z from it, Å)": "Co 0.17 -0.31 -1.72; Co 0.17 0.31 1.72; Ti 1.43 1.48 0.00; Ti 1.43 -1.48 0.00; Ti -1.52 1.41 0.10; Ti -1.52 -1.41 -0.10; Co -0.10 -3.05 1.34; Co -0.10 3.05 -1.34; Ti -1.47 -1.34 2.72; Ti -1.47 1.34 -2.72; Co 2.94 -0.29 -1.68; Co 2.94 0.29 1.68; Co -0.05 3.04 1.55; Co -0.05 -3.04 -1.55; Ti 1.44 1.39 -2.84; Ti 1.44 -1.39 2.84"}, "other low forms": [{"static energy over that form, eV": {"PBEsol": -0.36, "RPBE": -0.4}, "in r²SCAN": {"form": "The guest lies 1.48 Å from the nearest site, which is one of Co.", "guest's nearest atoms' distances, Å": {"Co": [1.78, 1.78], "Ti": [2.06, 2.06, 2.06, 2.06]}, "guest's Bader charge, e": -0.53, "guest's Bader volume, Å³": 4.2, "relaxation volume, Å³": 5.9, "strain energy of the fixed cell, eV": 0.02, "atoms around the guest (x y z from it, Å)": "Co 0.00 0.00 1.78; Co 0.00 0.00 -1.78; Ti -1.45 -1.45 0.00; Ti 1.45 1.45 0.00; Ti -1.45 1.45 0.00; Ti 1.45 -1.45 0.00; Co -2.98 0.00 -1.48; Co 0.00 -2.98 -1.48; Co -2.98 0.00 1.48; Co 0.00 -2.98 1.48; Co 2.98 0.00 -1.48; Co 0.00 2.98 -1.48; Co 2.98 0.00 1.48; Co 0.00 2.98 1.48"}}, {"static energy over that form, eV": {"r²SCAN": 0.04, "PBEsol": 0.07, "RPBE": 0.05}, "in r²SCAN": {"form": "The guest lies 1.44 Å from the nearest site, which is one of Co.", "guest's nearest atoms' distances, Å": {"Co": [1.75, 1.76], "Ti": [2.04, 2.07, 2.08, 2.09]}, "guest's Bader charge, e": -0.51, "guest's Bader volume, Å³": 4.2, "relaxation volume, Å³": 8.9, "strain energy of the fixed cell, eV": 0.04, "atoms around the guest (x y z from it, Å)": "Co 0.16 0.24 -1.73; Co 0.21 -0.31 1.72; Ti 1.44 -1.45 0.02; Ti -1.51 1.41 -0.15; Ti 1.42 1.51 -0.02; Ti -1.55 -1.40 0.04; Ti -1.45 1.31 2.65; Co -0.08 -2.97 -1.41; Co -0.06 3.08 1.28; Co 2.95 0.11 -1.63; Co 0.05 -3.01 1.54; Co 2.96 -0.24 1.65; Co -0.02 3.04 -1.57; Ti 1.45 1.43 2.82; Ti -1.52 -1.36 -2.82"}}]}, "at the Co vacancy": {"lone vacancy's formation energy, eV": {"r²SCAN": 0.8, "PBEsol": 1.18, "RPBE": 1.04}, "solution energy, with the making of the vacancy, eV": {"from H₂ gas": {"static": {"r²SCAN": 0.41, "PBEsol": 0.71, "RPBE": 0.86}, "with zero-point energies": {"r²SCAN": 0.48, "PBEsol": 0.79, "RPBE": 0.93}}}, "binding energy, eV": {"static": {"r²SCAN": -0.11, "PBEsol": 0.12, "RPBE": 0.1}, "with zero-point energies": {"r²SCAN": -0.12, "PBEsol": 0.11, "RPBE": 0.09}}, "agreement": "r²SCAN, r²SCAN+rVV10, PBEsol and RPBE put the static binding energy from -0.11 to 0.12 eV, a spread of 209% of r²SCAN's value, and differ on its sign.", "note": "The guest is hardly bound, or repelled, at the places tried near that vacancy, and one further off may bind it more.", "in r²SCAN": {"form": "The guest lies 1.47 Å from the nearest site, which is one of Co. Site with no atom of its own within 0.7 Å: Co (1.5 Å from the guest).", "guest's nearest atoms' distances, Å": {"Co": [1.66], "Ti": [2.06, 2.06, 2.06, 2.06]}, "guest's Bader charge, e": -0.61, "guest's Bader volume, Å³": 5.6, "relaxation volume, Å³": 0.4, "strain energy of the fixed cell, eV": 0.0, "atoms around the guest (x y z from it, Å)": "Co 0.00 0.00 -1.66; Ti -1.45 -1.45 0.05; Ti 1.45 1.45 0.05; Ti -1.45 1.45 0.05; Ti 1.45 -1.45 0.05; Co -2.95 0.00 -1.47; Co 0.00 -2.95 -1.47; Co 2.95 0.00 -1.47; Co 0.00 2.95 -1.47; Co -3.07 0.00 1.48; Co 0.00 -3.07 1.48; Co 3.07 0.00 1.48; Co 0.00 3.07 1.48"}}, "at the Ti vacancy": {"lone vacancy's formation energy, eV": {"r²SCAN": 1.05, "PBEsol": 1.6, "RPBE": 1.43}, "solution energy, with the making of the vacancy, eV": {"from H₂ gas": {"static": {"r²SCAN": 0.71, "PBEsol": 1.15, "RPBE": 1.29}, "with zero-point energies": {"r²SCAN": 0.77, "PBEsol": 1.21, "RPBE": 1.36}}}, "binding energy, eV": {"static": {"r²SCAN": -0.16, "PBEsol": 0.1, "RPBE": 0.07}, "with zero-point energies": {"PBEsol": 0.09, "RPBE": 0.06}}, "note": "The guest is hardly bound, or repelled, at the places tried near that vacancy, and one further off may bind it more.", "the lone vacancy, in r²SCAN": "Its lowest form found isn't the plain one. Site with no atom of its own within 0.7 Å: Co (2.6 Å from the emptied site). An atom of Co (0.1 Å from the emptied site) stands on a site of Ti.", "in r²SCAN": {"form": "The guest lies 1.13 Å from the nearest site, which is one of Co. Site with no atom of its own within 0.7 Å: Co (1.1 Å from the guest). An atom of Co (1.6 Å from the guest) stands on a site of Ti.", "guest's nearest atoms' distances, Å": {"Co": [1.58]}, "guest's Bader charge, e": -0.51, "guest's Bader volume, Å³": 5.3, "relaxation volume, Å³": -2.9, "strain energy of the fixed cell, eV": 0.0, "atoms around the guest (x y z from it, Å)": "Co -0.91 -0.91 -0.91; Ti -0.80 -0.80 1.73; Ti 1.73 -0.80 -0.80; Ti -0.80 1.73 -0.80; Co 0.82 -2.45 0.82; Co -2.45 0.82 0.82; Co 0.82 0.82 -2.45; Ti 2.11 -0.84 2.11; Ti -0.84 2.11 2.11; Ti 2.11 2.11 -0.84; Ti 1.99 1.99 1.99"}}}, "notes_on_the_results": {"doubts": ["With spin, both r²SCAN and PBEsol make this crystal ferromagnetic, which may well be an error of theirs. These runs leave that out.", "With the lowest interstitial the whole cell distorts (its far half by 0.15 Å), so its energy may depend much on the cell's size.", "With the Ti vacancy alone the whole cell distorts (its far half by 0.10 Å), so its energy may depend much on the cell's size."]}, "run_times": ["a perfect crystal, relaxed in r²SCAN in VASP, 4 runs (2 atoms): 70 to 251 s each on 32 vCPUs (AMD EPYC).", "a perfect crystal, relaxed in PBEsol in VASP, 3 runs (2 atoms): 37 to 151 s each on 32 vCPUs (AMD EPYC, Intel Xeon).", "a perfect crystal, relaxed in RPBE in VASP, 3 runs (2 atoms): 44 to 172 s each on 32 vCPUs (AMD EPYC, Intel Xeon).", "a perfect crystal, relaxed in r²SCAN+rVV10 in VASP, 3 runs (2 atoms): 136 to 262 s each on 32 vCPUs (AMD EPYC).", "a reference gas, relaxed in r²SCAN in VASP, with its vibrations (2 atoms): 197 s on 16 vCPUs (AMD EPYC).", "a reference gas, relaxed in PBEsol in VASP, with its vibrations (2 atoms): 195 s on 16 vCPUs (AMD EPYC).", "a reference gas, relaxed in RPBE in VASP, with its vibrations (2 atoms): 90 s on 16 vCPUs (AMD EPYC).", "a reference gas, relaxed in r²SCAN+rVV10 in VASP, with its vibrations (2 atoms): 550 s on 16 vCPUs (AMD EPYC).", "single points in r²SCAN and r²SCAN+rVV10 in VASP, with Bader charges by critic2, and r²SCAN's levels on the fine mesh, 8 runs (107 to 109 atoms): 4,336 to 22,642 s each on 32 vCPUs (AMD EPYC, Intel Xeon).", "a PBEsol single point in VASP, on the coarse mesh, 8 runs (107 to 109 atoms): 1,391 to 2,182 s each on 16 vCPUs (AMD EPYC, Intel Xeon).", "a RPBE single point in VASP, on the coarse mesh, 8 runs (107 to 109 atoms): 1,286 to 2,975 s each on 16 vCPUs (AMD EPYC, Intel Xeon).", "a search for forms and paths with the learned potential PET-OMat-S 1.0, which only proposes structures (109 atoms): 259 s on 8 vCPUs (Intel Xeon).", "a search for forms and paths with the learned potential PET-MAD-S 1.6, which only proposes structures (109 atoms): 1,197 s on 8 vCPUs (AMD EPYC).", "the choice of the next runs, with any further paths from the learned potential PET-OMat-S 1.0, 18 runs: 4 to 141 s each on 4 vCPUs (AMD EPYC, Intel Xeon).", "a r²SCAN single point in VASP, to screen a proposed structure, 138 runs (107 to 109 atoms): 1,135 to 4,588 s each on 16 vCPUs (AMD EPYC, Intel Xeon).", "a r²SCAN relaxation in VASP, with the guest's force constants, 18 runs (108 to 109 atoms): 2,823 to 11,756 s each on 32 vCPUs (AMD EPYC, Intel Xeon).", "a r²SCAN search for a saddle in VASP, with the guest's force constants and a descent to its ends, 10 runs (109 atoms): 6,159 to 13,271 s each on 32 vCPUs (AMD EPYC).", "a r²SCAN search for a saddle in VASP, from an elastic band, with the guest's force constants and a descent to its ends, 7 runs (109 atoms): 6,839 to 14,063 s each on 32 vCPUs (AMD EPYC, Intel Xeon).", "PBEsol single points in VASP, with and without spin, 3 runs (108 to 109 atoms): 5,463 to 8,197 s each on 16 vCPUs (AMD EPYC).", "a search for single sites' forms with the learned potential PET-MAD-S 1.6, which only proposes structures, 2 runs (107 atoms): 368 to 523 s each on 4 vCPUs (AMD EPYC).", "a search for single sites' forms with the learned potential PET-OMat-S 1.0, which only proposes structures, 2 runs (107 atoms): 282 to 311 s each on 4 vCPUs (AMD EPYC).", "a r²SCAN relaxation in VASP, 3 runs (107 atoms): 1,769 to 8,764 s each on 32 vCPUs (Intel Xeon).", "a search for the guest's forms at a vacancy with the learned potential PET-OMat-S 1.0, which only proposes structures, 4 runs (108 atoms): 119 to 219 s each on 8 vCPUs (AMD EPYC).", "a search for the guest's forms at a vacancy with the learned potential PET-MAD-S 1.6, which only proposes structures, 2 runs (108 atoms): 272 to 291 s each on 8 vCPUs (AMD EPYC)."]}